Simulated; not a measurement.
{"material": "Immm Nb₃B₄(001) on Pm-3m CsBr(110)", "family": "metals on semiconductors and insulators", "design": {"substrate": "CsBr", "film": "Nb3B4", "fit": 1}, "method": "One abrupt interface between two stoichiometric slabs in vacuum, at 0 K, with the film strained to the substrate. Indices are on the axes of each space group's standard setting. Each crystal was relaxed beforehand in r²SCAN+rVV10 in VASP. The learned potential PET-MAD ranked its faces and endings, and with D3 chose the arrangement, and but for magnetic metals and some other magnets set the film's thinning and inner displacements and each slab's far face, which DFT holds as they are. r²SCAN+rVV10 in our DFT code (PAW, 480 eV, dipole correction) relaxed up to 6 Å on each side of the interface, and the same atoms of each slab alone, for up to three pairs of endings. The values are those of the pair with the highest work of separation less the cost of its two cuts, which is the potential's less what the bare slabs gain in DFT. Band edges are those of the unstrained bulk crystals in HSE06, plus any spin–orbit shift from r²SCAN in VASP, lined up by the atoms' potentials in each slab's middle, and followed to the interface along any field there.", "check_against_measurements": {"summary": "The barriers were compared with published measurements on 249 pairs, whatever face was measured and with a pair's two barriers related by its measured gap, and were 0.45 eV off for electrons and 0.53 for holes (root mean square), with the largest misses on wide gaps. Their differences between two substrates under one metal beat predicting none, though for electrons only narrowly without the gaps of over 5 eV, but those between two metals on one substrate didn't: they were 0.44 eV off against 0.38, though 70% of those measured at 0.2 eV or more had the right sign. The works were compared with those of 62 pairs, mostly from liquid drops on ceramics or glass and then raised by 28% (the median by which the solid metals' calculated surface energies exceed their liquids' measured surface tensions), and were 0.76 J/m² too high on average, most of all on nitrides, SiC and diamond, and their differences were worse than predicting none (1.04 against 0.54 J/m²). The dipole is unchecked. Where two metals' barriers were calculated to differ by 0.65 eV or more, the measured difference was typically a third of that, so a ranking of metals is the calculation's, and may not hold in real contacts. The 25 electron barriers that were calculated at 0.6 eV or less, with 1.5 eV or more for holes, were 0.5 eV too low on average. About a fifth of the library was added after this comparison: most of its magnets, ordered alloys and semimetals, every crystal of over 24 atoms, and those with Pr, Nd or a noble gas. Eleven electron barriers with those metals, seven of them Cr's, were then 0.77 eV off, or 0.43 without Cr on BN, which was 2.2 eV too low. Three more were stopped unfinished.", "properties": {"electron barrier": {"bar": "missed, with an error in a change of substrate of 0.63 eV, against a bar of 0.40 and 1.31 for predicting no change", "least_change_taken_as_resolved": "0.65 eV"}, "hole barrier": {"bar": "missed, with an error in a change of substrate of 0.80 eV, against a bar of 0.40 and 1.71 for predicting no change", "least_change_taken_as_resolved": "0.8 eV"}}, "failed": {"a barrier's change between two metals on one substrate": "an error of 0.44 eV, against a bar of 0.40 and 0.38 for predicting no change", "work of separation": "an error in a change of 1.04 J/m², against a bar of 0.45 and 0.54 for predicting no change"}}, "known_limit": "Against measurements of liquid metals on crystals with a gap, this method's works of separation did worse than predicting no change. They are those of ideal, clean faces, and can be many times the measured ones, above all on diamond, SiC and nitrides.", "warnings": ["Nothing tests how far the two crystals would react in time, or whether this interface could be grown. Other faces, endings or oxygen contents can give very different values."], "substrate": {"formula": "CsBr", "space_group": "Pm-3m", "lattice_lengths_A": [4.271, 4.271, 4.271], "face": "(110)", "cells_in_the_ending": 1, "outer_planes_before_relaxing": "CsBr, CsBr at 3.0 Å", "on_the_relaxed_bare_face": "each element's outermost atom lies at a depth of 0.0 Å for Br and 0.0 Å for Cs", "hse06_gap_eV": 5.57, "r2scan_rvv10_gap_without_spin_orbit_coupling_eV": 5.26, "spin_orbit_coupling_included": true, "bare_ionisation_energy_eV": 6.08, "bare_electron_affinity_eV": 0.51}, "film": {"formula": "Nb3B4", "space_group": "Immm", "lattice_lengths_A": [3.141, 3.298, 14.069], "face": "(001)", "cells_in_the_ending": 1, "outer_planes_before_relaxing": "Nb, B at 0.7 Å, B at 1.7 Å, Nb at 2.6 Å", "on_the_relaxed_bare_face": "each element's outermost atom lies at a depth of 0.0 Å for Nb and 0.8 Å for B", "note": "The lattice lengths are the unstrained crystal's, and the bare levels the strained film's.", "bare_work_function_eV": 4.44}, "fit": "8 cells of Nb₃B₄(001) on 3 of CsBr(110), with [100] along [1-10], in 77.4 Å² and 148 atoms; the film is strained by −2.9% and −3.9% in the plane and +1.8% along its normal", "values": {"electron_barrier_eV": 1.1, "hole_barrier_eV": 4.47, "work_of_separation_J_per_m2": 0.5, "shortest_distance_across_A": 2.91, "interface_dipole_eV": 2.83}, "standard_errors": {}, "definitions": {"electron_barrier_eV": "The substrate's conduction edge less the Fermi level.", "hole_barrier_eV": "The Fermi level less the substrate's valence edge.", "work_of_separation_J_per_m2": "The energy to part the interface into two relaxed slabs, with the film still strained.", "shortest_distance_across_A": "The shortest distance between an atom of the substrate and one of the film.", "interface_dipole_eV": "How far joining raises the film's levels against the substrate's, from where a common vacuum level puts them."}, "search": ["the learned potential PET-MAD, with D3's dispersion, relaxed 32 placings, and has a work of separation of 0.52 J/m² for this one", "CsBr ends, before relaxing and in one cell of its face, in CsBr, CsBr at 3.0 Å", "Nb₃B₄ ends, before relaxing and in one cell of its face, in Nb, B at 0.7 Å, B at 1.7 Å, Nb at 2.6 Å"], "other_endings": [], "bonding": "shortest distance across 2.91 Å (Nb–Br, the film's atom first); contacts within 1.17 times their covalent radii and 0.7 Å of both atoms' shortest: Nb–Br 3.9 per nm² at 2.91–2.92 Å, Nb–Cs 6.5 per nm² at 3.33–4.00 Å", "structure": {"cell_A": [[0.0, 6.04, 0.0], [-12.813, 0.0, 0.0], [0.0, 0.0, 44.8]], "symbols": "Cs Br Cs Br Cs Br Cs Br Cs Br Cs Br Cs Br Cs Br Cs Br Cs Br Cs Br Cs Br Cs Br Cs Br Cs Br Cs Br Cs Br Cs Br Nb B B Nb B B Nb Nb B B Nb B B Nb Nb B B Nb B B Nb Nb B B Nb B B Nb Nb B B Nb B B Nb Nb B B Nb B B Nb Nb B B Nb B B Nb Nb B B Nb B B Nb Nb B B Nb B B Nb Nb B B Nb B B Nb Nb B B Nb B B Nb Nb B B Nb B B Nb Nb B B Nb B B Nb Nb B B Nb B B Nb Nb B B Nb B B Nb Nb B B Nb B B Nb", "substrate_atoms": 36, "positions_from_the_learned_potential_A": [[-8.54, 3.02, 7.11], [-6.41, 6.04, 7.1], [-8.53, 0.01, 10.12], [-6.42, 3.02, 10.12], [-8.54, 3.02, 13.15], [-6.41, 0.0, 13.15], [-8.54, 0.0, 16.17], [-6.41, 3.02, 16.17], [-8.54, 3.01, 19.13], [-6.41, 6.03, 19.21], [-8.54, 6.03, 22.01], [-6.41, 3.01, 22.39], [-4.27, 3.02, 7.11], [-2.14, 6.04, 7.1], [-4.26, 0.01, 10.12], [-2.14, 3.02, 10.12], [-4.27, 3.02, 13.15], [-2.14, 0.0, 13.15], [-4.27, 0.0, 16.17], [-2.14, 3.02, 16.17], [-4.27, 3.02, 19.18], [-2.14, 6.04, 19.28], [-4.31, 0.04, 22.09], [-2.15, 3.03, 22.48], [-12.81, 3.02, 7.11], [-10.68, 6.04, 7.1], [-12.8, 0.01, 10.12], [-10.69, 3.02, 10.12], [0.0, 3.02, 13.15], [-10.68, 0.0, 13.15], [0.0, 0.0, 16.17], [-10.68, 3.02, 16.17], [-0.0, 3.02, 19.17], [-10.68, 6.03, 19.21], [-12.77, 6.02, 22.09], [-10.69, 2.99, 22.36], [-10.17, 4.49, 37.7], [-8.57, 6.0, 36.98], [-8.57, 4.49, 36.03], [-10.17, 6.0, 35.1], [-8.57, 1.47, 34.19], [-11.78, 6.0, 33.23], [-10.17, 1.47, 32.48], [-8.57, 6.0, 30.62], [-10.18, 4.49, 29.86], [-10.18, 6.0, 28.9], [-11.77, 4.49, 27.99], [-10.17, 6.0, 27.07], [-10.17, 1.47, 26.11], [-11.78, 6.0, 25.43], [-6.97, 4.49, 37.7], [-5.37, 6.0, 36.98], [-5.37, 4.49, 36.03], [-6.97, 6.0, 35.1], [-5.37, 1.47, 34.19], [-8.57, 6.0, 33.23], [-6.97, 1.47, 32.48], [-5.37, 6.0, 30.62], [-6.97, 4.49, 29.86], [-6.97, 6.0, 28.9], [-8.57, 4.49, 28.0], [-6.97, 6.0, 27.07], [-6.98, 1.47, 26.11], [-8.57, 6.0, 25.42], [-3.77, 4.49, 37.7], [-2.17, 6.0, 36.98], [-2.17, 4.49, 36.03], [-3.77, 6.0, 35.1], [-2.17, 1.47, 34.19], [-5.37, 6.0, 33.23], [-3.77, 1.47, 32.48], [-2.17, 6.0, 30.62], [-3.77, 4.49, 29.85], [-3.77, 6.0, 28.9], [-5.37, 4.48, 27.98], [-3.76, 6.0, 27.06], [-3.77, 1.48, 26.1], [-5.37, 6.0, 25.42], [-0.56, 4.49, 37.7], [-11.78, 6.0, 36.98], [-11.77, 4.49, 36.03], [-0.56, 6.0, 35.1], [-11.78, 1.47, 34.19], [-2.17, 6.0, 33.23], [-0.56, 1.47, 32.48], [-11.78, 6.0, 30.62], [-0.57, 4.49, 29.86], [-0.57, 6.0, 28.9], [-2.17, 4.48, 27.98], [-0.57, 6.0, 27.06], [-0.56, 1.48, 26.1], [-2.16, 6.0, 25.42], [-10.17, 1.47, 37.7], [-8.57, 2.98, 36.98], [-8.57, 1.47, 36.03], [-10.17, 2.98, 35.1], [-8.57, 4.49, 34.19], [-11.78, 2.98, 33.23], [-10.17, 4.49, 32.48], [-8.57, 2.98, 30.62], [-10.18, 1.47, 29.86], [-10.18, 2.98, 28.91], [-11.77, 1.48, 27.98], [-10.17, 2.98, 27.06], [-10.17, 4.49, 26.11], [-11.75, 2.99, 25.35], [-6.97, 1.47, 37.7], [-5.37, 2.98, 36.98], [-5.37, 1.47, 36.03], [-6.97, 2.98, 35.1], [-5.37, 4.49, 34.19], [-8.57, 2.98, 33.23], [-6.97, 4.49, 32.48], [-5.37, 2.98, 30.62], [-6.97, 1.47, 29.86], [-6.97, 2.98, 28.91], [-8.57, 1.48, 28.0], [-6.97, 2.98, 27.06], [-6.98, 4.49, 26.11], [-8.57, 2.99, 25.37], [-3.77, 1.47, 37.7], [-2.17, 2.98, 36.98], [-2.17, 1.47, 36.03], [-3.77, 2.98, 35.1], [-2.17, 4.49, 34.19], [-5.37, 2.98, 33.23], [-3.77, 4.49, 32.48], [-2.17, 2.98, 30.62], [-3.77, 1.47, 29.85], [-3.77, 2.98, 28.9], [-5.37, 1.48, 27.98], [-3.76, 2.98, 27.04], [-3.77, 4.49, 26.1], [-5.39, 2.98, 25.35], [-0.56, 1.47, 37.7], [-11.78, 2.98, 36.98], [-11.77, 1.47, 36.03], [-0.56, 2.98, 35.1], [-11.78, 4.49, 34.19], [-2.17, 2.98, 33.23], [-0.56, 4.49, 32.48], [-11.78, 2.98, 30.62], [-0.57, 1.47, 29.86], [-0.57, 2.98, 28.9], [-2.17, 1.49, 27.98], [-0.57, 2.98, 27.04], [-0.56, 4.49, 26.1], [-2.17, 2.98, 25.33]], "relaxed_positions_A": [[-8.54, 3.02, 7.11], [-6.41, 6.04, 7.1], [-8.53, 0.01, 10.12], [-6.42, 3.02, 10.12], [-8.54, 3.02, 13.15], [-6.41, 0.0, 13.15], [-8.54, 0.0, 16.17], [-6.41, 3.02, 16.17], [-8.54, 3.01, 19.26], [-6.42, 6.03, 19.14], [-8.55, 6.03, 22.1], [-6.33, 3.01, 22.5], [-4.27, 3.02, 7.11], [-2.14, 6.04, 7.1], [-4.26, 0.01, 10.12], [-2.14, 3.02, 10.12], [-4.27, 3.02, 13.15], [-2.14, 0.0, 13.15], [-4.27, 0.0, 16.17], [-2.14, 3.02, 16.17], [-4.27, 3.01, 19.24], [-2.14, 6.03, 19.12], [-4.26, -0.01, 22.05], [-2.15, 3.01, 22.33], [-12.81, 3.02, 7.11], [-10.68, 6.04, 7.1], [-12.8, 0.01, 10.12], [-10.69, 3.02, 10.12], [0.0, 3.02, 13.15], [-10.68, 0.0, 13.15], [0.0, 0.0, 16.17], [-10.68, 3.02, 16.17], [-0.01, 3.01, 19.24], [-10.67, 6.03, 19.14], [-12.83, 6.03, 22.05], [-10.76, 3.0, 22.51], [-10.17, 4.5, 37.72], [-8.57, 6.0, 36.99], [-8.57, 4.5, 36.05], [-10.17, 6.01, 35.12], [-8.57, 1.48, 34.2], [-11.77, 6.01, 33.25], [-10.17, 1.48, 32.49], [-8.57, 6.01, 30.64], [-10.17, 4.49, 29.85], [-10.17, 6.01, 28.91], [-11.78, 4.49, 27.97], [-10.17, 6.01, 27.05], [-10.17, 1.49, 26.13], [-11.77, 6.01, 25.42], [-6.97, 4.5, 37.72], [-5.37, 6.0, 36.99], [-5.37, 4.5, 36.05], [-6.97, 6.01, 35.12], [-5.37, 1.48, 34.2], [-8.57, 6.01, 33.25], [-6.97, 1.48, 32.49], [-5.37, 6.01, 30.64], [-6.97, 4.49, 29.85], [-6.97, 6.01, 28.91], [-8.57, 4.49, 27.98], [-6.97, 6.01, 27.05], [-6.97, 1.49, 26.13], [-8.57, 6.01, 25.43], [-3.77, 4.5, 37.72], [-2.17, 6.0, 36.99], [-2.16, 4.5, 36.05], [-3.76, 6.01, 35.12], [-2.16, 1.48, 34.2], [-5.37, 6.01, 33.25], [-3.77, 1.48, 32.49], [-2.16, 6.01, 30.64], [-3.76, 4.49, 29.85], [-3.76, 6.01, 28.9], [-5.36, 4.49, 27.97], [-3.77, 6.01, 27.03], [-3.77, 1.49, 26.1], [-5.37, 6.01, 25.42], [-0.56, 4.5, 37.72], [-11.77, 6.0, 36.99], [-11.77, 4.5, 36.05], [-0.56, 6.01, 35.12], [-11.77, 1.48, 34.2], [-2.16, 6.01, 33.25], [-0.56, 1.48, 32.49], [-11.77, 6.01, 30.64], [-0.56, 4.49, 29.85], [-0.56, 6.01, 28.9], [-2.16, 4.49, 27.97], [-0.56, 6.01, 27.04], [-0.56, 1.49, 26.1], [-2.16, 6.01, 25.42], [-10.17, 1.48, 37.72], [-8.57, 2.98, 36.99], [-8.57, 1.48, 36.05], [-10.17, 2.99, 35.12], [-8.57, 4.5, 34.2], [-11.77, 2.99, 33.25], [-10.17, 4.5, 32.49], [-8.57, 2.99, 30.64], [-10.17, 1.48, 29.85], [-10.17, 2.99, 28.91], [-11.78, 1.48, 27.97], [-10.18, 2.99, 27.01], [-10.17, 4.49, 26.13], [-11.74, 2.99, 25.26], [-6.97, 1.48, 37.72], [-5.37, 2.98, 36.99], [-5.37, 1.48, 36.05], [-6.97, 2.99, 35.12], [-5.37, 4.5, 34.2], [-8.57, 2.99, 33.25], [-6.97, 4.5, 32.49], [-5.37, 2.99, 30.64], [-6.97, 1.48, 29.85], [-6.97, 2.99, 28.91], [-8.57, 1.48, 27.98], [-6.96, 2.99, 27.01], [-6.97, 4.49, 26.13], [-8.57, 2.99, 25.33], [-3.77, 1.48, 37.72], [-2.17, 2.98, 36.99], [-2.16, 1.48, 36.05], [-3.76, 2.99, 35.12], [-2.16, 4.5, 34.2], [-5.37, 2.99, 33.25], [-3.77, 4.5, 32.49], [-2.16, 2.99, 30.64], [-3.76, 1.48, 29.85], [-3.76, 2.99, 28.9], [-5.36, 1.48, 27.97], [-3.76, 2.99, 26.98], [-3.77, 4.48, 26.1], [-5.4, 2.99, 25.26], [-0.56, 1.48, 37.72], [-11.77, 2.98, 36.99], [-11.77, 1.48, 36.05], [-0.56, 2.99, 35.12], [-11.77, 4.5, 34.2], [-2.16, 2.99, 33.25], [-0.56, 4.5, 32.49], [-11.77, 2.99, 30.64], [-0.56, 1.48, 29.85], [-0.56, 2.99, 28.9], [-2.16, 1.49, 27.97], [-0.56, 2.99, 26.98], [-0.56, 4.48, 26.1], [-2.16, 2.99, 25.24]], "largest_force_eV_per_A": 0.056}, "run_times": ["structure search with the learned potential PET-MAD and D3 (148 atoms): 114 s on 16 vCPUs (AMD EPYC).", "r²SCAN+rVV10 potentials and edges of a bulk crystal in our DFT code (2 atoms): 4 s on 16 vCPUs (Intel Xeon).", "HSE06 band edges of a bulk crystal in our DFT code (2 atoms): 6 s on 16 vCPUs (AMD EPYC).", "r²SCAN+rVV10 relaxation of a slab in our DFT code, 3 runs (36 to 148 atoms): 27 to 688 s each on 16 vCPUs (AMD EPYC, Intel Xeon).", "r²SCAN+rVV10 single point of a slab in our DFT code (148 atoms): 233 s on 60 vCPUs (Intel Xeon).", "r²SCAN+rVV10 single point of a slab in our DFT code, 2 runs (36 to 112 atoms): 59 to 197 s each on 16 vCPUs (Intel Xeon)."]}